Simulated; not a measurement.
{"series": "Adsorption of the chlorosilanes on a free sheet of graphene, beyond DFT", "what_changes": "the number of Cl", "about": "These values are gathered from the members' own records, and the series may have further members that aren't given here. A pair of members is compared in the methods that have both. The methods disagree on it if two put it in opposite orders, each by more than any stated margin, and it's otherwise too close to tell if one is within that margin. Signs are counted likewise. A percentage is null where the mean size is within the margin. Agreement between methods doesn't show that they're right.", "quantities": [{"quantity": "adsorption energy, in eV", "methods_and_checks": ["Plane-wave PAW DFT, with one adsorbate in a periodic slab's cell. A learned potential proposed the poses, r²SCAN+rVV10 relaxed the best, and the other functionals took its lowest structure, which they relaxed again on metals and left as it was elsewhere, so another form may be lower in them. Each value is for the lowest structure found in which the adsorbate stays whole, counted from the clean slab and the free adsorbate, and is negative for binding. A member that reacted in every start, or in effect in its lowest structure, is missing. Reactions weren't searched for and no barrier was calculated, so a member with no remark on a lower product may be only metastable too. Members can also differ in their cell, as each one's coverage shows, and unlike surfaces in their slab's thickness and in how fully they're ended. The methods beyond DFT are single points on r²SCAN+rVV10's structures. The RPA takes the whole slab and PBEsol's orbitals, and rSE adds renormalised single excitations. A CCSD(T)-corrected value is RPA+rSE's on the slab, or failing that r²SCAN+rVV10's, plus CCSD(T)'s difference from it on a capped cluster."], "members": [{"member": "SiH4", "note": "0.8 per nm²; no bond to the surface; in r²SCAN+rVV10 its class is unchecked against measurements; in RPA its class is unchecked against measurements", "RPA": -0.19, "r²SCAN+rVV10": -0.21, "rev-vdW-DF2": -0.21, "RPBE-D3": -0.2}, {"member": "SiCl4", "note": "0.8 per nm²; no bond to the surface; in r²SCAN+rVV10 its class is unchecked against measurements; in RPA its class is unchecked against measurements", "RPA": -0.36, "r²SCAN+rVV10": -0.38, "rev-vdW-DF2": -0.37, "RPBE-D3": -0.36}], "agreement": {"margin": 0.05, "all methods": {"on_each_member's_sign": {"agree": 2, "disagree": 0}, "on_each_pair's_order": {"agree": 1, "disagree": 0}}, "r²SCAN+rVV10 against RPA": {"on_each_member's_sign": {"agree": 2, "disagree": 0}, "on_each_pair's_order": {"agree": 1, "disagree": 0}, "mean_difference": -0.02, "mean_absolute_difference_as_percent_of_the_mean_size": 7.3, "mean_absolute_difference_in_changes_between_members_as_percent_of_their_mean_size": 0.0}, "rev-vdW-DF2 against RPA": {"on_each_member's_sign": {"agree": 2, "disagree": 0}, "on_each_pair's_order": {"agree": 1, "disagree": 0}, "mean_difference": -0.015, "mean_absolute_difference_as_percent_of_the_mean_size": 5.5, "mean_absolute_difference_in_changes_between_members_as_percent_of_their_mean_size": 5.9}, "RPBE-D3 against RPA": {"on_each_member's_sign": {"agree": 2, "disagree": 0}, "on_each_pair's_order": {"agree": 1, "disagree": 0}, "mean_difference": -0.005, "mean_absolute_difference_as_percent_of_the_mean_size": 1.8, "mean_absolute_difference_in_changes_between_members_as_percent_of_their_mean_size": 5.9}}}]}